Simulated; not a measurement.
{"formula": "Zr9Nb4O3", "space_group": "P6_3/mmc", "property": "orbital make-up of the electronic states", "method": {"name": "r²SCAN, with Löwdin's projections of the states", "program": "our DFT code", "known_error": "In our tests on 61 crystals, our DFT code and VASP agreed within 0.05 eV on a centre and 1 point on a share nine times in ten, but another choice of orbitals often changes a share by 10 to 60% of itself, and typically moves a centre by 0.1 eV, or by 0.3 for an early metal's d and 0.7 for a metal's p."}, "notes": ["Our DFT code projects the states on free atoms' orbitals, made orthogonal by Löwdin's method, and our own script averages over energy, so counts and shares are approximate.", "A shell's centre is the mean energy of the middle 80% of its filled states, over all its element's atoms, and its marks are the means around their 10% and 90% points. Its count includes its share of the bonds, so a formally empty shell has one too.", "What a shell has below the lowest energy that is counted, as in the 2s bands of N, O and F, is left out, so its count can be short.", "Energies are from the Fermi level, and states are counted down to −12 eV. A shell may have gaps between its marks, so its centre is a mean and needn't be a level. Weight in a distant band can pull a mark far out, and the centre too.", "Densities of states are of both spins, and are converged to about 5%, except beside narrow peaks and in dips. Those at the Fermi level are averaged over about 0.1 eV, so beside a steep edge they take in its tail.", "The rest of the states lies in shells that aren't named, such as most elements' outer s, or in no orbital, as between the atoms. Most metals' empty p shells aren't projected on, so their neighbours' counts and shares take in part of that weight."], "values": {"filled_shells": {"Zr 4d": {"electrons_per_atom": 2.9, "centre_eV": -1.7, "lower_mark_eV": -5.2, "upper_mark_eV": -0.4}, "Nb 4d": {"electrons_per_atom": 4.3, "centre_eV": -1.65, "lower_mark_eV": -3.0, "upper_mark_eV": -0.4}, "O 2p": {"electrons_per_atom": 4.9, "centre_eV": -6.76, "lower_mark_eV": -7.3, "upper_mark_eV": -5.6}}, "states_at_the_fermi_level_per_eV_per_atom": 0.58, "mean_states_per_eV_per_atom_in_ranges_from_the_fermi_level": {"−1.5 to 0 eV": 0.99, "−0.3 to 0 eV": 0.78, "0 to 0.3 eV": 0.78, "0 to 1.5 eV": 0.69}, "shares_at_the_fermi_level_percent": {"Zr 4d": 55, "Nb 4d": 29, "O 2p": 1, "the rest": 15}, "states_at_the_fermi_level_per_eV_per_atom_of_its_element": {"Zr 4d": 0.57, "Nb 4d": 0.68, "O 2p": 0.036}}, "structure": {"cell": {"a": 8.78, "c": 8.6}, "sites": [["Zr", "6h", 0.4535, 0.907, 0.25], ["Zr", "12k", 0.2085, 0.417, 0.5618], ["Nb", "2a", 0, 0, 0], ["Nb", "6h", 0.1107, 0.2214, 0.25], ["O", "6g", 0.5, 0, 0]], "relaxed_in": "r²SCAN", "starting_structure": "a guess, made by putting other elements into another crystal's structure, and relaxing or resizing it with learned potentials"}, "ground_state": {"method": "r²SCAN", "program": "our DFT code", "energy_above_hull_meV_per_atom": 0, "magnetic_order": "none"}, "notes_on_the_results": {"notes": ["Within 1.5 eV of the Fermi level the density of states, per eV and atom and averaged over about 0.1 eV, is highest (1.37) at −1.25 eV. It stays above half of that from −2.08 to −0.12 eV, which reaches beyond those 1.5 eV. Within 1.5 eV of the Fermi level it is lowest (0.46) at +0.60 eV."]}, "run_times": {"this_property": ["Our DFT code, r²SCAN single point with density of states (32 atoms, 100 k-points, 648-point k-mesh for the density of states): 2.1 min on 16 vCPUs (Intel Xeon)."]}}